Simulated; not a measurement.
{"property": "nucleation of a metal on a surface: a small cluster, flat against heaped", "metal": "Sn", "atoms": 3, "substrate": "W(110), with half a layer of O in threefold hollows (2×1)", "series": ["Sn clusters on W(110), with half a layer of O in threefold hollows (2×1), by the number of atoms", "Clusters of 3 atoms on W(110), with half a layer of O in threefold hollows (2×1), by the metal", "Clusters of 3 Sn atoms, by the substrate"], "slab": "The slab was cut from the bulk crystal, with 4 atomic layers. The lowest 2 are held at the bulk's places. Its cell has 72 atoms.", "method": "Plane-wave PAW DFT, with a dipole correction, a 3×3 k-mesh and 0.15 eV of Gaussian smearing, from which the energies are extrapolated to none. r²SCAN+rVV10 (cutoff 570 eV) chose the structures. RPBE (510 eV) and PBEsol (510 eV) relaxed those again wherever they give a value, with no wider search. All are on r²SCAN+rVV10's lattice. In the DFT code each final energy had a search for lower electronic states with collinear spins, which doesn't try every magnetic order. There is no spin–orbit, zero-point or thermal term, and no vibrations were calculated. The free atom is in each method's lowest state, which needn't be the real atom's.", "search": "The learned potentials PET-MAD-S v1.6.0 and PET-OMat-S v1.0.0 (with D3) and a third one relaxed 370 random, grown and altered starts, and any that split or came within 4.3 Å of its periodic image was dropped. r²SCAN+rVV10 at 450 eV on a 2×2 k-mesh shifted off Γ began to relax 12 of their low structures, and went on with 5, of which 3 had the full settings. A potential also chose some of the relaxations' steps, but every structure here ends on DFT's own forces (at most 0.06 eV/Å, or 0.08 in the other relaxed methods).", "definitions": "A cluster is heaped if an atom sits on top of others, or stands over 1.2 Å above one and clearly further from the slab, so an upright one counts. Any other is called flat, and can be tilted, puckered or even three-dimensional. Either may be a saddle. One under which a bond of the slab has parted counts apart, as reacted. Reactions, alloying and defects weren't searched for. But for their difference, the energies are of the lower of flat and heaped, and a positive binding is a gain.", "known_errors": "This method missed our own marks against measurements. In r²SCAN+rVV10, dimers' binding on metals had a median error of 47% (0.09 eV; always guessing the measured median gives 34%), too strong in 6 of 14, with the right sign in 10 of 11 changes over 0.1 eV. Lone atoms' binding, nearly all on metals, had a median error of 26% (0.53 eV; always guessing the measured median gives 15%), too strong in 21 of 26, with the right sign in 48 of 62 changes over 0.1 eV. Whether the flat cluster of six is the lower gave the observed wetting in 50 of 59 pairs, and wrongly said 'wets' in 9 and 'does not wet' in 0, while guessing that metals alone are wetted gets 50. No nitride, silica or passivated face was among these. A search of twice the effort from another seed, on 25 random pairs of this sort, ended over 0.1 eV lower for 8 of 129 structures and as much higher for 1 (by at most 1.2 eV, or 11% of that one's binding against free atoms). It found 6 forms that the first hadn't, and missed 3. With a denser mesh (and a metal one layer thicker) or a wider sheet, the binding per atom of 12 clusters of four against free atoms moved by at most 0.09 eV (2%). Heaped less flat moved by at most 0.11 eV (10% of its mean size), but for one case whose new search missed the lowest heap, by 2.0 eV.", "doubts": ["Some of these results are doubtful; see the notes after them."], "energies_eV": {"heaped less flat, for the whole cluster (positive if flat is lower)": {"r²SCAN+rVV10": 0.86, "RPBE": 0.56, "PBEsol": 0.83}, "binding per atom, against lone adatoms": {"r²SCAN+rVV10": 0.0, "RPBE": -0.03, "PBEsol": 0.01}, "binding of the last atom, against a lone adatom": {"r²SCAN+rVV10": -0.02, "RPBE": -0.1, "PBEsol": -0.05}, "binding per atom, against free atoms": {"r²SCAN+rVV10": 3.59, "RPBE": 2.79, "PBEsol": 3.72}}, "agreement_on_the_sign": {"heaped less flat, for the whole cluster (positive if flat is lower)": "all 3 methods agree", "binding per atom, against lone adatoms": "too close to tell, as a value is within 0.04 eV of zero"}, "structures_in_r²SCAN+rVV10": {"surface_cell_ang": [[10.95, 0.0], [-3.65, 10.32]], "flat": {"shape": "planar", "raised_atoms": 0, "distances_between_neighbours_ang": [2.98, 3.25], "each_atom's_nearest_in_the_slab_ang": ["W 2.90, W 2.92, W 2.92, O 2.95, O 3.18", "O 2.39, O 2.72", "O 2.80, W 2.84, W 2.96, W 3.03"], "heights_over_the_clean_slab's_highest_atom_but_H_ang": [1.24, 1.48, 1.21], "largest_move_of_a_slab_atom_but_H_ang": 0.24, "bader_charge_e": 0.95, "atoms'_Hirshfeld_moments_muB": [0.0, 0.0, 0.0], "moment_of_the_cell_muB": 0.0, "work_function_eV": 4.68, "binding_within_the_cluster_lifted_off_and_frozen_eV": 4.02, "binding_of_that_frozen_cluster_to_the_slab_eV": 6.74, "distance_to_its_periodic_image_ang": 5.2, "atoms_from_its_middle_ang": ["Sn 0.58 -2.79 -0.07", "Sn 0.78 0.18 0.17", "Sn -1.36 2.61 -0.10"], "nearest_slab_atoms_ang": ["O 2.71 -0.26 -1.18", "O 1.78 2.27 -1.25", "O -3.87 2.19 -1.28", "W -0.72 4.01 -2.48", "W -0.64 -3.90 -2.45", "W 1.07 -1.15 -2.44", "W 2.01 -3.73 -2.44", "W 0.16 1.41 -2.43", "O -2.10 -2.99 -1.29", "W -2.48 1.25 -2.47", "O 3.53 -2.92 -1.27", "W -3.34 3.88 -2.44", "O 0.78 4.84 -1.28"]}, "heaped": {"shape": "planar", "raised_atoms": 1, "distances_between_neighbours_ang": [2.8, 2.8, 3.01], "each_atom's_nearest_in_the_slab_ang": ["W 2.77, W 3.04, W 3.07, O 3.08, O 3.18", "W 2.90, W 2.91, W 2.92, O 3.00, O 3.17", "O 4.46"], "heights_over_the_clean_slab's_highest_atom_but_H_ang": [1.26, 1.24, 3.61], "largest_move_of_a_slab_atom_but_H_ang": 0.18, "bader_charge_e": 0.32, "atoms'_Hirshfeld_moments_muB": [0.0, 0.0, 0.0], "moment_of_the_cell_muB": 0.0, "work_function_eV": 4.48, "binding_within_the_cluster_lifted_off_and_frozen_eV": 5.58, "binding_of_that_frozen_cluster_to_the_slab_eV": 4.32, "distance_to_its_periodic_image_ang": 7.9, "atoms_from_its_middle_ang": ["Sn -0.37 1.47 -0.77", "Sn 0.49 -1.41 -0.80", "Sn -0.12 -0.05 1.57"], "nearest_slab_atoms_ang": ["W 0.07 2.75 -3.19", "W 1.89 -2.41 -3.13", "W 0.99 0.19 -3.17", "W -0.77 -2.56 -3.17", "O -2.24 -1.65 -2.01", "W -1.67 0.03 -3.15", "O -3.14 0.96 -2.02", "O 3.42 -1.60 -1.99", "O 1.60 3.63 -2.01", "O 2.57 1.03 -1.99"]}}, "lone_adatom": {"binding_against_the_free_atom_eV": {"r²SCAN+rVV10": 3.58, "RPBE": 2.83, "PBEsol": 3.72}, "in_r²SCAN+rVV10": {"each_atom's_nearest_in_the_slab_ang": ["O 2.51, W 2.86"], "heights_over_the_clean_slab's_highest_atom_but_H_ang": [1.2], "largest_move_of_a_slab_atom_but_H_ang": 0.11, "bader_charge_e": 0.42, "atoms'_Hirshfeld_moments_muB": [0.0], "moment_of_the_cell_muB": 0.0, "work_function_eV": 4.88}}, "free_atom's_unpaired_electrons": {"r²SCAN+rVV10": 2.0, "RPBE": 2.0, "PBEsol": 2.0}, "clean_slab_in_r²SCAN+rVV10": {"work_function_eV": 5.13}, "other_runs": "Those of the lone adatom, the clean slab and the other references are in this pair's record of two atoms, and each smaller cluster's in its own.", "notes_on_the_results": {"doubts": ["The program questioned the state or energy of the free atom in PBEsol (fractionally_occupied_shell)."]}, "run_times": ["relaxations with a learned potential, and not DFT, 4 runs (75 atoms): 1 to 14 s each on one shared H100.", "search for a cluster's structures on the learned potential PET-MAD-S v1.6.0 (75 atoms): 245 s on 8 vCPUs (Intel Xeon).", "search for a cluster's structures on the learned potential PET-OMat-S v1.0.0 (75 atoms): 284 s on 8 vCPUs (AMD EPYC).", "r²SCAN+rVV10 points of a first look at a cluster, in the DFT code, 7 runs (75 atoms): 10 to 16 s each on one H100.", "r²SCAN+rVV10 points of a first look at a cluster (first steps chosen on PET-MAD-S v1.6.0, corrected to them), in the DFT code, 3 runs (75 atoms): 19 to 29 s each on one H100.", "r²SCAN+rVV10 points of a first look at a cluster (first steps chosen on PET-OMat-S v1.0.0, corrected to them), in the DFT code, 2 runs (75 atoms): 17 to 23 s each on one H100.", "r²SCAN+rVV10 points that relax a cluster (first steps chosen on PET-MAD-S v1.6.0, corrected to them), in the DFT code, 2 runs (75 atoms): 23 to 27 s each on one H100.", "r²SCAN+rVV10 points that relax a cluster, with the search for lower states, in the DFT code (75 atoms): 45 s on one H100.", "r²SCAN+rVV10 points that relax a cluster, with the search for lower states (first steps chosen on PET-MAD-S v1.6.0, corrected to them), in the DFT code, 2 runs (75 atoms): 52 to 54 s each on one H100.", "RPBE points that relax a cluster, with the search for lower states, in the DFT code (75 atoms): 26 s on one H100.", "PBEsol points that relax a cluster, with the search for lower states, in the DFT code (75 atoms): 32 s on one H100.", "r²SCAN+rVV10 single points of a cluster lifted off its slab, with the search for lower states, in the DFT code, 2 runs (3 atoms): 12 to 14 s each on one H100.", "RPBE points that relax a cluster, with the search for lower states (first steps chosen on PET-MAD-S v1.6.0, corrected to them), in the DFT code (75 atoms): 44 s on one H100.", "PBEsol points that relax a cluster, with the search for lower states (first steps chosen on PET-MAD-S v1.6.0, corrected to them), in the DFT code (75 atoms): 36 s on one H100."]}